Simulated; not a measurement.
{"formula": "Fr2LiGdBr6", "space_group": "Fm-3m", "property": "Bader charges", "method": {"name": "r²SCAN+rVV10, with Bader's analysis of the density", "program": "our DFT code", "known_error": "In our tests on over 100 crystals, our DFT code's and VASP's mean charges of an element differed by 0.01 e in the median, and by about 0.3 e at most, in perchlorates, where our DFT code's match a calculation with all the electrons."}, "notes": ["A Bader charge is not an oxidation state: in a salt it's usually smaller, and in an alloy it also counts how the atoms share the space.", "Our own script averages the atoms' charges, and gives any maximum of the density on a bond between two like atoms of a non-metal or metalloid to those atoms.", "The values leave out spin–orbit coupling.", "The remaining notes are on the crystal's structure and ground state.", "Nearly all the compounds of Fr from which the hull is built are copies of like elements' compounds, so a missing competing phase is likelier than usual.", "The gap of a halide in r²SCAN+rVV10 is typically 25 to 35% too narrow, by our tests.", "With spin–orbit coupling a gap in r²SCAN+rVV10 is usually too narrow, so it needn't be nearer the real one than the gap without.", "r²SCAN+rVV10 can choose the wrong magnetic order, or give one to a crystal that really has none."], "caution": "The crystal's structure or ground state is in some doubt; see the notes after the results.", "values": {"mean_charges_e": {"Fr": 0.86, "Li": 0.92, "Gd": 1.99, "Br": -0.77}, "mean_basin_volumes_Å3": {"Fr": 42.5, "Li": 3.9, "Gd": 16.7, "Br": 38.8}}, "structure": {"cell": {"a": 11.064}, "sites": [["Fr", "8c", 0.25, 0.25, 0.25], ["Li", "4a", 0, 0, 0], ["Gd", "4b", 0.5, 0.5, 0.5], ["Br", "24e", 0.2465, 0, 0]], "relaxed_in": "r²SCAN+rVV10", "starting_structure": "a guess, made by putting other elements into another crystal's structure, with its cell estimated from like compounds, by learned potentials and a fit to DFT's volumes"}, "ground_state": {"method": "r²SCAN+rVV10", "program": "our DFT code", "energy_above_hull_meV_per_atom": 0, "magnetic_order": "ferromagnetic", "kind_of_order_is_decided_in_this_method": false}, "notes_on_the_results": {"notes": ["The remaining notes are on the crystal's structure and ground state.", "The magnetic order is undecided, since the lowest states are too close to rank with confidence. The spins lie 7.8 Å or more apart and hardly couple, so they would be paramagnetic at all but the lowest temperatures."]}, "run_times": {"this_property": ["Our DFT code, r²SCAN+rVV10 single point with Bader charges (10 atoms, 128 k-points, spin-polarised): 1.9 min on 4 vCPUs (Intel Xeon)."]}}